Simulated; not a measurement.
{"material": "amorphous Si₇₁Al₂₂Ti₇ oxynitride with 14% N", "family": "silicate, aluminate and oxynitride glasses", "design": {"Al": 22, "Mg": 0, "Sr": 0, "La": 0, "Y": 0, "Sc": 0, "Ta": 0, "Ti": 7, "nitrogen": 14}, "nominal_atomic_percent": {"Si": 25.67, "Al": 7.95, "Ti": 2.53, "O": 54.91, "N": 8.94}, "method": "One small cell of this glass, which a learned potential quenched from the melt. r²SCAN in the DFT code relaxed the atoms without spin, in a cell whose volume the potential had set, and HSE06 was run on the result. A gap lies between a cell's highest filled and lowest empty levels at Γ, so tail and defect states count. The formation energy is from the elements' crystals and O₂ and N₂ molecules, with no correction. The quench is many orders of magnitude faster than any real melt's, and the glass has no hydrogen or pores, so a deposited film may be denser or lighter. This composition may crystallise, unmix or lose nitrogen when it is really melted.", "check_against_measurements": "None of these values has been checked against measurements.", "atoms_in_the_cell": {"Al": 5, "N": 7, "O": 43, "Si": 21, "Ti": 2}, "shows_crystalline_order": false, "formation_energy_ev_per_atom": -2.638, "r2scan_gap_ev": 3.277, "hse06_gap_ev": 4.433, "relaxation": {"converged": true, "steps": 7, "energy_change_ev": -0.123, "largest_force_left_ev_per_angstrom": 0.027}, "structure_from_the_learned_potential": {"cubic_cell_side_angstrom": 10.264, "positions_angstrom": {"Al": [[3.651, 9.945, 1.89], [6.34, 4.248, 3.748], [7.522, 5.616, 1.052], [2.078, 4.685, 9.152], [8.481, 9.757, 3.386]], "N": [[5.92, 1.29, 0.093], [8.519, 0.205, 5.222], [7.062, 0.216, 2.471], [6.885, 6.772, 6.308], [1.902, 8.879, 7.928], [6.947, 0.633, 7.703], [2.275, 8.909, 2.45]], "O": [[0.138, 2.365, 4.001], [4.296, 7.932, 6.913], [1.024, 0.819, 9.62], [5.012, 3.861, 0.078], [2.665, 6.27, 3.623], [4.862, 2.464, 8.136], [9.808, 2.616, 6.895], [7.176, 5.215, 2.655], [4.017, 7.765, 9.56], [6.236, 4.645, 7.964], [9.88, 9.75, 2.362], [4.38, 6.727, 1.83], [9.524, 9.711, 8.385], [6.022, 2.674, 2.516], [6.159, 1.383, 4.923], [9.195, 5.937, 0.853], [0.656, 8.636, 0.135], [8.565, 1.495, 9.667], [4.414, 10.103, 8.376], [4.691, 4.73, 3.718], [8.689, 4.988, 7.139], [4.432, 0.574, 3.13], [6.905, 4.145, 5.381], [1.53, 5.68, 0.258], [0.979, 0.176, 5.942], [3.653, 4.975, 8.445], [7.464, 9.47, 10.031], [1.035, 4.762, 7.739], [9.6, 3.789, 9.308], [1.568, 2.114, 1.785], [5.206, 9.054, 1.121], [9.91, 8.072, 6.446], [0.592, 7.189, 2.412], [4.919, 7.328, 4.399], [7.408, 3.695, 0.426], [2.289, 3.052, 9.726], [6.366, 9.131, 5.726], [0.587, 4.558, 2.501], [9.354, 2.655, 1.578], [1.737, 8.121, 5.055], [6.423, 6.723, 0.246], [3.241, 0.667, 0.551], [8.37, 8.067, 3.923]], "Si": [[5.511, 7.689, 5.874], [4.901, 4.031, 8.671], [6.503, 10.127, 0.903], [0.765, 9.587, 9.076], [0.417, 5.759, 1.393], [2.072, 1.713, 0.26], [9.88, 4.055, 7.705], [0.723, 8.815, 1.72], [3.641, 8.663, 8.229], [0.395, 2.943, 2.504], [6.978, 0.413, 5.967], [4.26, 6.209, 3.373], [5.032, 7.445, 0.544], [8.831, 2.891, 0.092], [5.465, 1.052, 8.638], [7.133, 5.099, 6.667], [6.0, 2.844, 0.814], [5.897, 1.142, 3.322], [1.094, 8.856, 6.357], [1.901, 7.656, 3.538], [8.162, 0.164, 8.88]], "Ti": [[10.011, 1.434, 5.524], [8.271, 8.062, 5.658]]}}, "structure_relaxed_by_dft": {"cubic_cell_side_angstrom": 10.264, "positions_angstrom": {"Al": [[3.639, 9.979, 1.888], [6.348, 4.292, 3.745], [7.528, 5.646, 1.054], [2.073, 4.687, 9.146], [8.492, 9.738, 3.396]], "N": [[5.92, 1.28, 0.108], [8.516, 0.173, 5.249], [7.058, 0.204, 2.502], [6.867, 6.759, 6.278], [1.902, 8.893, 7.917], [6.935, 0.623, 7.714], [2.275, 8.926, 2.443]], "O": [[0.086, 2.326, 3.977], [4.291, 7.931, 6.917], [1.023, 0.829, 9.613], [5.004, 3.853, 0.085], [2.671, 6.268, 3.602], [4.84, 2.456, 8.157], [9.782, 2.621, 6.876], [7.157, 5.272, 2.65], [4.004, 7.763, 9.565], [6.226, 4.622, 7.946], [9.869, 9.722, 2.349], [4.407, 6.728, 1.83], [9.519, 9.709, 8.389], [6.026, 2.688, 2.533], [6.146, 1.371, 4.938], [9.209, 5.925, 0.86], [0.677, 8.639, 0.124], [8.56, 1.49, 9.682], [4.426, 10.085, 8.398], [4.699, 4.751, 3.738], [8.692, 5.004, 7.122], [4.423, 0.612, 3.12], [6.924, 4.141, 5.366], [1.527, 5.677, 0.259], [0.959, 0.178, 5.941], [3.659, 4.983, 8.455], [7.482, 9.463, 10.057], [1.035, 4.745, 7.723], [9.592, 3.785, 9.292], [1.567, 2.056, 1.797], [5.21, 9.063, 1.121], [9.928, 8.077, 6.388], [0.594, 7.195, 2.429], [4.901, 7.359, 4.392], [7.401, 3.691, 0.428], [2.288, 3.062, 9.747], [6.369, 9.121, 5.735], [0.619, 4.527, 2.495], [9.373, 2.668, 1.556], [1.8, 8.148, 5.054], [6.425, 6.733, 0.211], [3.253, 0.67, 0.524], [8.349, 8.05, 3.952]], "Si": [[5.5, 7.683, 5.867], [4.894, 4.03, 8.676], [6.515, 10.125, 0.923], [0.764, 9.6, 9.076], [0.431, 5.738, 1.408], [2.069, 1.717, 0.262], [9.876, 4.064, 7.695], [0.731, 8.797, 1.718], [3.64, 8.654, 8.229], [0.403, 2.918, 2.498], [6.974, 0.399, 5.974], [4.27, 6.219, 3.374], [5.037, 7.451, 0.538], [8.823, 2.898, 0.081], [5.447, 1.054, 8.652], [7.132, 5.089, 6.658], [6.003, 2.843, 0.824], [5.89, 1.15, 3.333], [1.1, 8.858, 6.334], [1.932, 7.664, 3.528], [8.159, 0.165, 8.894]], "Ti": [[10.01, 1.441, 5.533], [8.258, 8.076, 5.678]]}}, "run_times": ["a learned potential's quench at 7 K/ps in LAMMPS, 4 melts to a run, 4 runs (401 atoms): 4,087 to 4,168 s each on 4 vCPUs (AMD EPYC).", "a learned potential's quench of 6 small cells in LAMMPS (80 atoms): 190 s on 4 vCPUs (AMD EPYC).", "r²SCAN relaxation, 6 runs (78 to 83 atoms): 17 to 73 s each on 16 vCPUs (AMD EPYC).", "r²SCAN single point, 6 runs (78 to 83 atoms): 5 to 17 s each on 16 vCPUs (AMD EPYC, Intel Xeon).", "HSE06 single point, 6 runs (78 to 83 atoms): 13 to 59 s each on 16 vCPUs (AMD EPYC, Intel Xeon)."]}